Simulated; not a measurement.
{"title": "Ordered monolayers of R–SH (R = phenyl) on bare GaN(10-10)", "method": "Plane-wave PAW DFT in VASP 6.6.1, at 0 K with no vibrations. rev-vdW-DF2 relaxed the structures, and r²SCAN+rVV10, optB88-vdW and BEEF-vdW are single points on those. The three vdW-DFs use VASP's recommended PAW datasets at 500 eV, and r²SCAN+rVV10 harder ones at 600 eV. The single points have real-space projectors, a dipole correction and on a metal a finer mesh of k-points than the relaxations. Smearing is Gaussian, of 0.15 eV on a metal and otherwise 0.03, and energies are extrapolated to none. At each density, rigid molecules with extended chains were packed from random starts, the learned potential PET-MAD-S with D3 relaxed and varied the best of those, and DFT relaxed the lowest few. The free molecule is the lowest of up to four conformers, with its chain extended. A second search on the potential began from the lowest arrangements of the heads and their protons that it had found with ethyl tails.", "known_errors": "This kind of calculation missed our marks against measured monolayers, each of which was compared at its measured density, or else at the one with the lowest energy per molecule. For 33 layers the change of work function was off by 0.5 to 0.6 eV (69 to 87%, by the functional), mostly too negative, which is about as poor as guessing one value. Only 8 of those were measured from a clean face, and there rev-vdW-DF2 was off by 0.4 eV (56%). The tilts of 22 were off by 23° (109%), mostly too large. The thicknesses of 13 were off by 18%, and the densities of 18 by 19%, both mostly too small. The energies are unchecked. A second, harder search of 55 random layers found a packing over 0.1 eV lower for 3 of them, by up to 0.3 eV (16%). It moved their changes of work function, which depend strongly on the packing, by about 0.14 eV (12%) on average, and by up to 1.6 eV. Finer k-points moved 16 layers' energies by at most 0.02 eV (0.3% on average). The layer is a perfect crystal with at most three molecules in its cell, on a flat face. So small a cell can space the heads unevenly, which overstates a layer's crowding. A real layer has disordered chains, domains and pinholes, and may rebuild the face, as thiolates do on Cu, Ag and Au by binding adatoms. The search started from the stated form of the head, with acidic protons free to move, so another form may be lower. No barrier to forming the layer, or to its falling apart, was calculated. The energies leave out the entropy that a gas loses on binding, and any solvent, so they don't by themselves say which density forms. ", "face": {"name": "bare GaN(10-10)", "made": "The slab was cut from the bulk crystal, with 4 bilayers and a bare, relaxed back. The lowest 2 are held. It keeps the lattice constants of r²SCAN+rVV10, and was relaxed again in each layer's own cell."}, "molecule": {"formula": "C₆H₆S", "smiles": "Sc1ccccc1", "R": "phenyl"}, "equation": "R–SH → RS* + H*", "notation": "* marks what is on the face, and a negative energy is downhill from the clean face and the gas. The H* is on one of the face's anions. A tilt is from the face's normal, and the thickness runs from the clean face's highest atom to each molecule's highest, both other than H, and is averaged over the cell's molecules. The change of work function is that of the vacuum level over the face, against that under the slab. It leaves out band bending.", "layers": [{"molecules_per_nm²": 4.06, "area_per_molecule_Å²": 24.7, "molecules_in_the_cell": 2, "k_points": "2×3", "energy_of_the_equation_per_molecule_eV": {"rev-vdW-DF2": -2.94, "r²SCAN+rVV10": -3.17, "optB88-vdW": -3.15, "BEEF-vdW": -2.63}, "energy_per_area_in_rev-vdW-DF2_eV_per_nm²": -11.9, "change_of_work_function_eV": {"rev-vdW-DF2": -0.71, "r²SCAN+rVV10": -0.66, "optB88-vdW": -0.69, "BEEF-vdW": -0.57}, "tilt_of_each_tail_degrees": [41, 39], "thickness_Å": 5.6, "each_molecule's_bonds_to_the_face_Å": ["S–Ga 2.31", "S–Ga 2.46, S–Ga 2.48"], "packings_relaxed_with_the_potential": 335, "DFT's_other_packings_above_it_eV_per_molecule": [0.02, 0.03]}, {"molecules_per_nm²": 3.04, "area_per_molecule_Å²": 32.9, "molecules_in_the_cell": 1, "k_points": "3×3", "energy_of_the_equation_per_molecule_eV": {"rev-vdW-DF2": -3.01, "r²SCAN+rVV10": -3.26, "optB88-vdW": -3.2, "BEEF-vdW": -2.7}, "energy_per_area_in_rev-vdW-DF2_eV_per_nm²": -9.1, "change_of_work_function_eV": {"rev-vdW-DF2": -0.28, "r²SCAN+rVV10": -0.21, "optB88-vdW": -0.26, "BEEF-vdW": -0.15}, "tilt_of_each_tail_degrees": [58], "thickness_Å": 4.8, "each_molecule's_bonds_to_the_face_Å": ["S–Ga 2.28"], "packings_relaxed_with_the_potential": 168, "DFT's_other_packings_above_it_eV_per_molecule": [0.07, 0.14]}, {"molecules_per_nm²": 2.43, "area_per_molecule_Å²": 41.1, "molecules_in_the_cell": 2, "k_points": "2×2", "energy_of_the_equation_per_molecule_eV": {"rev-vdW-DF2": -3.21, "r²SCAN+rVV10": -3.51, "optB88-vdW": -3.4, "BEEF-vdW": -2.75}, "energy_per_area_in_rev-vdW-DF2_eV_per_nm²": -7.8, "change_of_work_function_eV": {"rev-vdW-DF2": -0.68, "r²SCAN+rVV10": -0.64, "optB88-vdW": -0.67, "BEEF-vdW": -0.6}, "tilt_of_each_tail_degrees": [73, 76], "thickness_Å": 3.7, "each_molecule's_bonds_to_the_face_Å": ["S–Ga 2.28", "C–Ga 2.33, S–Ga 2.36"], "packings_relaxed_with_the_potential": 347, "DFT's_other_packings_above_it_eV_per_molecule": [0.1, 0.11]}], "between_the_densities": {"molecules_per_nm²_with_the_lowest_energy_per_molecule": {"rev-vdW-DF2": 2.43, "r²SCAN+rVV10": 2.43, "optB88-vdW": 2.43, "BEEF-vdW": 2.43}, "one_density_is_within_0.05_eV_of_the_lowest_in_every_method": true, "energy_of_each_added_molecule_eV": {"from 2.43 to 3.04 per nm²": {"rev-vdW-DF2": -2.2, "r²SCAN+rVV10": -2.3, "optB88-vdW": -2.4, "BEEF-vdW": -2.5}, "from 3.04 to 4.06 per nm²": {"rev-vdW-DF2": -2.8, "r²SCAN+rVV10": -2.9, "optB88-vdW": -3.0, "BEEF-vdW": -2.4}}, "note": "An added molecule's energy is a small difference between two layers, which magnifies their errors several times."}, "structure_of_one_layer": {"molecules_per_nm²": 4.06, "cell_Å": [[-8.053, 1.516, 0.0], [-0.323, -6.063, 0.0], [0.0, 0.0, 36.0]], "atoms_Å": ["Ga -1.47 -0.62 1.25 held", "N -2.65 -5.10 1.00 held", "Ga -1.55 -3.80 1.80 held", "N -2.48 -2.09 1.88 held", "Ga -0.33 -6.04 3.78 held", "N -1.26 -4.34 3.73 held", "Ga -8.21 -1.52 4.62 held", "N -1.09 -1.32 4.65 held", "Ga -6.97 -3.80 6.52", "N -7.90 -2.07 6.48", "Ga -1.56 -3.79 7.35", "N -2.50 -2.06 7.44", "Ga -7.99 1.51 9.26", "N -1.25 -4.38 9.15", "Ga -0.21 -3.11 10.18", "N -3.87 -2.86 10.19", "Ga -7.06 -3.65 1.25 held", "N -7.91 -2.07 1.00 held", "Ga -6.81 -0.77 1.80 held", "N -7.74 0.94 1.88 held", "Ga -5.59 -3.01 3.78 held", "N -6.52 -1.31 3.73 held", "Ga -5.42 -0.00 4.62 held", "N -6.68 -4.35 4.65 held", "Ga -4.20 -2.26 6.51", "N -5.12 -0.54 6.52", "Ga -6.82 -0.77 7.46", "N -7.76 0.93 7.41", "Ga -5.64 -3.05 9.34", "N -6.52 -1.31 9.36", "Ga -5.48 0.10 10.32", "N -1.07 -1.35 10.17", "Ga -4.27 -2.13 1.25 held", "N -5.12 -0.56 1.00 held", "Ga -4.02 0.75 1.80 held", "N -5.27 -3.61 1.88 held", "Ga -2.80 -1.50 3.78 held", "N -3.73 0.21 3.73 held", "Ga -2.95 -4.55 4.62 held", "N -3.88 -2.83 4.65 held", "Ga -1.41 -0.75 6.50", "N -2.68 -5.11 6.48", "Ga -4.36 -5.29 7.46", "N -5.27 -3.57 7.45", "Ga -2.81 -1.49 9.29", "N -3.71 0.22 9.36", "Ga -2.88 -4.52 10.17", "N -6.71 -4.33 10.18", "S -4.96 -0.68 12.43", "C -5.60 0.42 13.68", "C -5.63 -0.07 14.99", "C -6.06 0.75 16.04", "C -6.48 2.06 15.79", "C -6.46 2.54 14.48", "C -6.02 1.74 13.43", "H -5.31 -1.09 15.19", "H -6.08 0.34 17.06", "H -6.82 2.69 16.61", "H -6.78 3.56 14.27", "H -6.02 2.12 12.40", "S -1.25 -4.33 12.03", "C -1.79 -3.26 13.34", "C -2.84 -3.67 14.17", "C -3.20 -2.88 15.26", "C -2.53 -1.68 15.52", "C -1.48 -1.27 14.69", "C -1.11 -2.06 13.60", "H -3.37 -4.61 13.96", "H -4.02 -3.21 15.90", "H -2.82 -1.06 16.37", "H -0.94 -0.35 14.88", "H -0.25 -1.76 12.99", "H -4.02 -2.57 11.17", "H -1.22 -1.05 11.14"]}, "run_times": ["rev-vdW-DF2 relaxation of a molecule in VASP, with the learned potential PET-MAD-S choosing the steps (13 atoms): 258 s on 32 vCPUs (AMD EPYC).", "single points of a molecule in VASP, in rev-vdW-DF2, optB88-vdW, BEEF-vdW (13 atoms): 193 s on 32 vCPUs (AMD EPYC).", "single points of a molecule in VASP, in r²SCAN+rVV10 (13 atoms): 223 s on 32 vCPUs (AMD EPYC).", "search over packings with the learned potential PET-MAD-S and D3, 12 runs (66 to 106 atoms): 275 to 763 s each on 32 vCPUs (AMD EPYC, Intel Xeon).", "rev-vdW-DF2 relaxation in VASP, with the learned potential PET-MAD-S choosing the steps, 8 runs (74 to 106 atoms): 224 to 1,376 s each on 32 vCPUs (AMD EPYC, Intel Xeon).", "rev-vdW-DF2 relaxation in VASP, with the learned potential PET-MAD-S choosing the steps, 9 runs (32 to 48 atoms): 377 to 785 s each on 16 vCPUs (AMD EPYC).", "single points in VASP, in rev-vdW-DF2, optB88-vdW, BEEF-vdW, 3 runs (74 to 106 atoms): 680 to 1,965 s each on 32 vCPUs (AMD EPYC, Intel Xeon).", "single points in VASP, in r²SCAN+rVV10, 6 runs (32 to 106 atoms): 822 to 3,631 s each on 32 vCPUs (AMD EPYC, Intel Xeon).", "single points in VASP, in rev-vdW-DF2, with spin, 2 runs (74 to 106 atoms): 281 to 792 s each on 32 vCPUs (AMD EPYC, Intel Xeon).", "single points in VASP, in rev-vdW-DF2, optB88-vdW, BEEF-vdW, 3 runs (32 to 48 atoms): 660 to 1,157 s each on 16 vCPUs (AMD EPYC).", "search over packings with the learned potential PET-MAD-S and D3, 6 runs (41 to 45 atoms): 117 to 287 s each on 16 vCPUs (AMD EPYC, Intel Xeon).", "single points in VASP, in rev-vdW-DF2, with spin (45 atoms): 471 s on 16 vCPUs (AMD EPYC)."]}